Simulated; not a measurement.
{"series": "The size of Pb on a site of Ga in crystals with a gap, at the charge -1", "what_changes": "the host", "about": "These values are gathered from the members' own records, and the series may have further members that aren't given here. A pair of members is compared in the methods that have both. The methods disagree on it if two put it in opposite orders, each by more than any stated margin, and it's otherwise too close to tell if one is within that margin. Signs are counted likewise. A percentage is null where the mean size is within the margin. Agreement between methods doesn't show that they're right.", "quantities": [{"quantity": "the relaxation volume with the Fermi level tied to the valence band's edge, in Å³", "methods_and_checks": ["Plane-wave PAW DFT, from supercells' stresses, with each method on its own lattice. Against measurements, and as a share of their mean size, HSE06 missed the volumes of 12 dopants in Si, Ge, GaAs and diamond by 20% on average, the pressure shifts of 16 levels in Si, Ge, GaAs and InP by 19%, and the traceless dipoles of 6 defects in Si and diamond by 26%, with every clear sign right. Most of those levels' shifts are largely the band's own. No other host was checked, and so no oxide or nitride."], "members": [{"member": "wurtzite GaN", "HSE06": 16.6, "DD-r²SCAN": 15.9, "r²SCAN": 18.9}, {"member": "β-Ga2O3", "HSE06": 20.0, "DD-r²SCAN": 19.4, "r²SCAN": 20.0}], "agreement": {"margin": 0.7, "all methods": {"on_each_member's_sign": {"agree": 2, "disagree": 0}, "on_each_pair's_order": {"agree": 1, "disagree": 0}}, "DD-r²SCAN against HSE06": {"on_each_member's_sign": {"agree": 2, "disagree": 0}, "on_each_pair's_order": {"agree": 1, "disagree": 0}, "mean_difference": -0.65, "mean_absolute_difference_as_percent_of_the_mean_size": 3.6, "mean_absolute_difference_in_changes_between_members_as_percent_of_their_mean_size": 2.9}, "r²SCAN against HSE06": {"on_each_member's_sign": {"agree": 2, "disagree": 0}, "on_each_pair's_order": {"agree": 1, "disagree": 0}, "mean_difference": 1.15, "mean_absolute_difference_as_percent_of_the_mean_size": 6.3, "mean_absolute_difference_in_changes_between_members_as_percent_of_their_mean_size": 67.6}}}]}